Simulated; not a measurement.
{"material": "Fm-3m GeTe(100) on P4₂/mnm ZnF₂(100)", "family": "junctions of semiconductors and insulators", "design": {"substrate": "ZnF2", "film": "GeTe Fm-3m", "fit": 1}, "method": "One abrupt interface between two stoichiometric slabs in vacuum, at 0 K, with the film strained to the substrate. Indices are on the axes of each space group's standard setting. Each crystal was relaxed beforehand in r²SCAN+rVV10 in VASP. The learned potential PET-MAD ranked its faces and endings, and with D3 chose the arrangement, and but for magnetic metals and some other magnets set the film's thinning and inner displacements and each slab's far face, which DFT holds as they are. r²SCAN+rVV10 in our DFT code (PAW, 480 eV, dipole correction) relaxed up to 6 Å on each side of the interface, and the same atoms of each slab alone, for up to three pairs of endings. The values are those of the pair with the highest work of separation less the cost of its two cuts, which is the potential's less what the bare slabs gain in DFT. Band edges are those of the unstrained bulk crystals in HSE06, plus any spin–orbit shift from r²SCAN in VASP, lined up by the atoms' potentials in each slab's middle, and followed to the interface along any field there.", "check_against_measurements": {"summary": "The valence offsets were compared with published measurements on 103 pairs, whatever face was measured, and the conduction offsets on 40, many of them derived from measured gaps. They were 0.91 and 0.93 eV off (root mean square). Half of the valence offsets were within 0.38 eV, but 19 missed by over 1 eV, and the worst by 3.9 eV. Sorted afterwards, those with a face that is said to be made neutral by a partly filled plane, or with a warning of a field, did no better than predicting no change, and those with a gap of over 6 eV were about 1.2 eV off. The work and the dipole are unchecked. About a fifth of the library was added after this comparison: most of its magnets, ordered alloys and semimetals, every crystal of over 24 atoms, and those with Pr, Nd or a noble gas.", "properties": {"valence offset": {"bar": "missed, with a mean error in a change of 0.92 eV, against a bar of 0.35 and 1.76 for predicting no change", "least_change_taken_as_resolved": "0.95 eV"}, "conduction offset": {"bar": "missed, with a mean error in a change of 0.70 eV, against a bar of 0.35 and 1.42 for predicting no change", "least_change_taken_as_resolved": "0.95 eV"}}}, "known_limit": "Our DFT code often warns that a k-mesh, which is shifted off Γ, lacks the crystal's symmetry. For 107 bulk crystals with that warning, the HSE06 gaps were within 0.1 eV of VASP's. Its effect on the slabs is untested.", "warnings": ["Spin–orbit coupling may close or invert GeTe's gap, which these edges don't allow for, so they may be out by a few tenths of an eV.", "Nothing tests how far the two crystals would react in time, or whether this interface could be grown. Other faces, endings or oxygen contents can give very different values."], "caution": "Some of these results are doubtful; see the notes after them.", "substrate": {"formula": "ZnF2", "space_group": "P4_2/mnm", "lattice_lengths_A": [4.683, 4.683, 3.132], "face": "(100)", "cells_in_the_ending": 1, "outer_planes_before_relaxing": "F, Zn at 0.9 Å, F at 1.8 Å, F at 2.3 Å", "on_the_relaxed_bare_face": "each element's outermost atom lies at a depth of 0.0 Å for F and 1.0 Å for Zn", "hse06_gap_eV": 6.15, "r2scan_rvv10_gap_without_spin_orbit_coupling_eV": 4.2, "spin_orbit_coupling_included": true, "bare_ionisation_energy_eV": 10.45, "bare_electron_affinity_eV": 4.29}, "film": {"formula": "GeTe", "space_group": "Fm-3m", "lattice_lengths_A": [5.945, 5.945, 5.945], "face": "(100)", "cells_in_the_ending": 1, "outer_planes_before_relaxing": "GeTe, GeTe at 3.0 Å", "on_the_relaxed_bare_face": "each element's outermost atom lies at a depth of 0.0 Å for Te and 0.2 Å for Ge", "note": "The lattice lengths are the unstrained crystal's, and the bare levels the strained film's.", "hse06_gap_eV": 0.28, "r2scan_rvv10_gap_without_spin_orbit_coupling_eV": 0.12, "spin_orbit_coupling_included": true, "bare_ionisation_energy_eV": 4.32, "bare_electron_affinity_eV": 4.04}, "fit": "5 cells of GeTe(100) on 6 of ZnF₂(100), with [031] along [010], in 88.0 Å² and 224 atoms; the film is strained by +0.0% and −0.4% in the plane and +0.2% along its normal", "values": {"valence_offset_eV": 5.79, "conduction_offset_eV": -0.08, "work_of_separation_J_per_m2": 0.25, "shortest_distance_across_A": 2.97, "interface_dipole_eV": -0.34, "alignment": "between types I and II, as the two conduction edges are nearly level"}, "standard_errors": {"valence_offset_eV": 0.2, "conduction_offset_eV": 0.2, "interface_dipole_eV": 0.2}, "definitions": {"valence_offset_eV": "The film's valence edge less the substrate's.", "conduction_offset_eV": "The film's conduction edge less the substrate's.", "work_of_separation_J_per_m2": "The energy to part the interface into two relaxed slabs, with the film still strained.", "shortest_distance_across_A": "The shortest distance between an atom of the substrate and one of the film.", "interface_dipole_eV": "How far joining raises the film's levels against the substrate's, from where a common vacuum level puts them.", "standard_errors": "Rough allowances for tied endings, a field in a slab, charge in r²SCAN's bands or a semimetal's gap on the k-mesh. They aren't statistical, and leave out the method's own error."}, "search": ["the learned potential PET-MAD, with D3's dispersion, relaxed 32 placings, and has a work of separation of 0.39 J/m² for this one", "ZnF₂ ends, before relaxing and in one cell of its face, in F, Zn at 0.9 Å, F at 1.8 Å, F at 2.3 Å", "GeTe ends, before relaxing and in one cell of its face, in GeTe, GeTe at 3.0 Å"], "other_endings": [], "bonding": "shortest distance across 2.97 Å (Ge–F, the film's atom first); contacts within 1.17 times their covalent radii and 0.7 Å of both atoms' shortest: none", "structure": {"cell_A": [[0.0, 9.366, 0.0], [-9.396, 0.0, 0.0], [0.0, 0.0, 56.0]], "symbols": "F Zn F F Zn F F Zn F F Zn F F Zn F F Zn F F Zn F F Zn F F Zn F F Zn F F Zn F F Zn F F Zn F F Zn F F Zn F F Zn F F Zn F F Zn F F Zn F F Zn F F Zn F F Zn F F Zn F F Zn F F Zn F F Zn F F Zn F F Zn F F Zn F F Zn F F Zn F F Zn F F Zn F F Zn F F Zn F F Zn F F Zn F F Zn F F Zn F F Zn F F Zn F F Zn F F Zn F F Zn F F Zn F F Zn F F Zn F F Zn F Ge Te Ge Te Ge Te Ge Te Ge Te Ge Te Ge Te Ge Te Ge Te Ge Te Ge Te Ge Te Ge Te Ge Te Ge Te Ge Te Ge Te Ge Te Ge Te Ge Te Ge Te Ge Te Ge Te Ge Te Ge Te Ge Te Ge Te Ge Te Ge Te Ge Te Ge Te Ge Te Ge Te Ge Te Ge Te Ge Te Ge Te Ge Te Ge Te Ge Te", "substrate_atoms": 144, "positions_from_the_learned_potential_A": [[-6.27, 1.72, 6.97], [-4.7, 2.31, 7.94], [-6.27, 3.37, 8.82], [-4.7, 0.97, 9.43], [-6.26, 0.01, 10.32], [-4.7, 3.75, 11.22], [-6.26, 1.41, 11.76], [-4.7, 2.34, 12.66], [-6.26, 3.26, 13.59], [-4.7, 0.92, 14.08], [-6.26, 0.0, 15.01], [-4.7, 3.76, 15.93], [-6.26, 1.42, 16.42], [-4.7, 2.34, 17.35], [-6.26, 3.26, 18.27], [-4.7, 0.92, 18.76], [-6.26, 0.0, 19.69], [-4.7, 3.77, 20.64], [-6.27, 1.38, 21.17], [-4.7, 2.33, 22.01], [-6.26, 3.28, 22.95], [-4.71, 1.02, 23.56], [-6.27, 9.33, 24.4], [-4.67, 3.94, 25.33], [-6.27, 6.41, 6.97], [-4.7, 6.99, 7.94], [-6.27, 8.05, 8.82], [-4.7, 5.66, 9.43], [-6.26, 4.69, 10.32], [-4.7, 8.43, 11.22], [-6.26, 6.09, 11.76], [-4.7, 7.02, 12.66], [-6.26, 7.95, 13.59], [-4.7, 5.61, 14.08], [-6.26, 4.68, 15.01], [-4.7, 8.44, 15.93], [-6.26, 6.1, 16.42], [-4.7, 7.02, 17.35], [-6.26, 7.95, 18.27], [-4.7, 5.61, 18.76], [-6.26, 4.68, 19.69], [-4.7, 8.46, 20.65], [-6.25, 6.07, 21.18], [-4.69, 7.04, 22.03], [-6.26, 7.97, 22.98], [-4.68, 5.73, 23.6], [-6.23, 4.66, 24.34], [-4.69, 8.79, 25.48], [-3.14, 1.72, 6.97], [-1.57, 2.31, 7.94], [-3.13, 3.37, 8.82], [-1.56, 0.97, 9.43], [-3.13, 0.01, 10.32], [-1.56, 3.75, 11.22], [-3.13, 1.41, 11.76], [-1.57, 2.34, 12.66], [-3.13, 3.26, 13.59], [-1.57, 0.92, 14.08], [-3.13, 0.0, 15.01], [-1.57, 3.76, 15.93], [-3.13, 1.42, 16.42], [-1.57, 2.34, 17.35], [-3.13, 3.26, 18.27], [-1.57, 0.92, 18.76], [-3.13, 0.0, 19.69], [-1.56, 3.78, 20.64], [-3.13, 1.39, 21.16], [-1.56, 2.35, 22.0], [-3.12, 3.27, 22.97], [-1.57, 1.02, 23.52], [-3.14, 0.01, 24.38], [-1.55, 4.21, 25.53], [-3.14, 6.41, 6.97], [-1.57, 6.99, 7.94], [-3.13, 8.05, 8.82], [-1.56, 5.66, 9.43], [-3.13, 4.69, 10.32], [-1.56, 8.43, 11.22], [-3.13, 6.09, 11.76], [-1.57, 7.02, 12.66], [-3.13, 7.95, 13.59], [-1.57, 5.61, 14.08], [-3.13, 4.68, 15.01], [-1.57, 8.44, 15.93], [-3.13, 6.1, 16.42], [-1.57, 7.02, 17.35], [-3.13, 7.95, 18.27], [-1.57, 5.61, 18.76], [-3.13, 4.68, 19.69], [-1.57, 8.46, 20.64], [-3.14, 6.07, 21.18], [-1.57, 7.02, 22.01], [-3.12, 7.96, 23.01], [-1.56, 5.68, 23.54], [-3.11, 4.64, 24.37], [-1.58, 8.88, 25.46], [-0.0, 1.72, 6.97], [-7.83, 2.31, 7.94], [-0.0, 3.37, 8.82], [-7.83, 0.97, 9.43], [-9.39, 0.01, 10.32], [-7.83, 3.75, 11.22], [-0.0, 1.41, 11.76], [-7.83, 2.34, 12.66], [0.0, 3.26, 13.59], [-7.83, 0.92, 14.08], [0.0, 0.0, 15.01], [-7.83, 3.76, 15.93], [0.0, 1.42, 16.42], [-7.83, 2.34, 17.35], [0.0, 3.26, 18.27], [-7.83, 0.92, 18.76], [0.0, 0.0, 19.69], [-7.83, 3.77, 20.65], [-9.38, 1.39, 21.17], [-7.83, 2.35, 22.03], [-0.01, 3.27, 23.01], [-7.82, 1.05, 23.59], [-0.01, 9.35, 24.35], [-7.78, 4.13, 25.4], [-0.0, 6.41, 6.97], [-7.83, 6.99, 7.94], [-0.0, 8.05, 8.82], [-7.83, 5.66, 9.43], [-9.39, 4.69, 10.32], [-7.83, 8.43, 11.22], [-0.0, 6.09, 11.76], [-7.83, 7.02, 12.66], [0.0, 7.95, 13.59], [-7.83, 5.61, 14.08], [0.0, 4.68, 15.01], [-7.83, 8.44, 15.93], [0.0, 6.1, 16.42], [-7.83, 7.02, 17.35], [0.0, 7.95, 18.27], [-7.83, 5.61, 18.76], [0.0, 4.68, 19.69], [-7.83, 8.45, 20.64], [-0.0, 6.08, 21.16], [-7.83, 7.03, 22.01], [-0.01, 7.96, 22.97], [-7.82, 5.72, 23.53], [-9.38, 4.69, 24.38], [-7.86, 8.68, 25.36], [-4.88, 5.41, 48.85], [-7.58, 6.09, 49.03], [-7.68, 6.28, 46.19], [-4.77, 5.18, 46.07], [-4.81, 5.26, 43.05], [-7.63, 6.2, 43.05], [-7.63, 6.2, 40.07], [-4.81, 5.26, 40.07], [-4.81, 5.26, 37.09], [-7.63, 6.2, 37.09], [-7.63, 6.2, 34.11], [-4.81, 5.26, 34.11], [-4.85, 5.37, 30.95], [-7.59, 6.11, 31.08], [-7.73, 6.38, 28.28], [-4.76, 5.21, 28.17], [-1.12, 7.28, 48.85], [-3.82, 7.97, 49.03], [-3.92, 8.15, 46.19], [-1.01, 7.05, 46.07], [-1.05, 7.13, 43.05], [-3.87, 8.07, 43.05], [-3.87, 8.07, 40.07], [-1.05, 7.13, 40.07], [-1.05, 7.13, 37.09], [-3.87, 8.07, 37.09], [-3.87, 8.07, 34.11], [-1.05, 7.13, 34.11], [-1.11, 7.2, 30.94], [-3.83, 8.0, 31.07], [-3.99, 8.28, 28.23], [-1.02, 7.05, 28.13], [-3.0, 1.67, 48.85], [-5.7, 2.35, 49.03], [-5.8, 2.53, 46.19], [-2.89, 1.43, 46.07], [-2.93, 1.51, 43.05], [-5.75, 2.45, 43.05], [-5.75, 2.45, 40.07], [-2.93, 1.51, 40.07], [-2.93, 1.51, 37.09], [-5.75, 2.45, 37.09], [-5.75, 2.45, 34.11], [-2.93, 1.51, 34.11], [-2.99, 1.61, 30.95], [-5.72, 2.38, 31.06], [-5.85, 2.67, 28.25], [-2.9, 1.47, 28.11], [-8.64, 3.54, 48.85], [-1.94, 4.22, 49.03], [-2.04, 4.4, 46.19], [-8.53, 3.31, 46.07], [-8.57, 3.39, 43.05], [-1.99, 4.32, 43.05], [-1.99, 4.32, 40.07], [-8.57, 3.39, 40.07], [-8.57, 3.39, 37.09], [-1.99, 4.32, 37.09], [-1.99, 4.32, 34.11], [-8.57, 3.39, 34.11], [-8.64, 3.46, 30.97], [-1.96, 4.25, 31.1], [-2.06, 4.48, 28.27], [-8.57, 3.31, 28.2], [-6.76, 9.16, 48.85], [-0.06, 0.47, 49.03], [-0.16, 0.66, 46.19], [-6.65, 8.92, 46.07], [-6.69, 9.01, 43.05], [-0.11, 0.58, 43.05], [-0.11, 0.58, 40.07], [-6.69, 9.01, 40.07], [-6.69, 9.01, 37.09], [-0.11, 0.58, 37.09], [-0.11, 0.58, 34.11], [-6.69, 9.01, 34.11], [-6.73, 9.09, 30.97], [-0.08, 0.49, 31.08], [-0.22, 0.74, 28.28], [-6.67, 8.95, 28.21]], "relaxed_positions_A": [[-6.27, 1.72, 6.97], [-4.7, 2.31, 7.94], [-6.27, 3.37, 8.82], [-4.7, 0.97, 9.43], [-6.26, 0.01, 10.32], [-4.7, 3.75, 11.22], [-6.26, 1.41, 11.76], [-4.7, 2.34, 12.66], [-6.26, 3.26, 13.59], [-4.7, 0.92, 14.08], [-6.26, 0.0, 15.01], [-4.7, 3.76, 15.93], [-6.26, 1.42, 16.42], [-4.7, 2.34, 17.35], [-6.26, 3.26, 18.27], [-4.7, 0.92, 18.76], [-6.26, 0.0, 19.69], [-4.69, 3.73, 20.58], [-6.27, 1.38, 21.15], [-4.69, 2.34, 22.03], [-6.26, 3.36, 22.85], [-4.71, 1.06, 23.57], [-6.28, 9.3, 24.42], [-4.67, 3.82, 25.19], [-6.27, 6.41, 6.97], [-4.7, 6.99, 7.94], [-6.27, 8.05, 8.82], [-4.7, 5.66, 9.43], [-6.26, 4.69, 10.32], [-4.7, 8.43, 11.22], [-6.26, 6.09, 11.76], [-4.7, 7.02, 12.66], [-6.26, 7.95, 13.59], [-4.7, 5.61, 14.08], [-6.26, 4.68, 15.01], [-4.7, 8.44, 15.93], [-6.26, 6.1, 16.42], [-4.7, 7.02, 17.35], [-6.26, 7.95, 18.27], [-4.7, 5.61, 18.76], [-6.26, 4.68, 19.69], [-4.7, 8.42, 20.59], [-6.25, 6.07, 21.15], [-4.69, 7.04, 22.05], [-6.26, 8.03, 22.88], [-4.68, 5.78, 23.62], [-6.22, 4.65, 24.36], [-4.7, 8.68, 25.35], [-3.14, 1.72, 6.97], [-1.57, 2.31, 7.94], [-3.13, 3.37, 8.82], [-1.56, 0.97, 9.43], [-3.13, 0.01, 10.32], [-1.56, 3.75, 11.22], [-3.13, 1.41, 11.76], [-1.57, 2.34, 12.66], [-3.13, 3.26, 13.59], [-1.57, 0.92, 14.08], [-3.13, 0.0, 15.01], [-1.57, 3.76, 15.93], [-3.13, 1.42, 16.42], [-1.57, 2.34, 17.35], [-3.13, 3.26, 18.27], [-1.57, 0.92, 18.76], [-3.13, 0.0, 19.69], [-1.56, 3.74, 20.58], [-3.13, 1.39, 21.14], [-1.56, 2.35, 22.01], [-3.11, 3.35, 22.87], [-1.57, 1.09, 23.54], [-3.15, 0.01, 24.4], [-1.54, 4.09, 25.4], [-3.14, 6.41, 6.97], [-1.57, 6.99, 7.94], [-3.13, 8.05, 8.82], [-1.56, 5.66, 9.43], [-3.13, 4.69, 10.32], [-1.56, 8.43, 11.22], [-3.13, 6.09, 11.76], [-1.57, 7.02, 12.66], [-3.13, 7.95, 13.59], [-1.57, 5.61, 14.08], [-3.13, 4.68, 15.01], [-1.57, 8.44, 15.93], [-3.13, 6.1, 16.42], [-1.57, 7.02, 17.35], [-3.13, 7.95, 18.27], [-1.57, 5.61, 18.76], [-3.13, 4.68, 19.69], [-1.57, 8.42, 20.58], [-3.14, 6.07, 21.15], [-1.57, 7.03, 22.03], [-3.13, 8.03, 22.91], [-1.56, 5.74, 23.55], [-3.11, 4.63, 24.39], [-1.58, 8.75, 25.34], [-0.0, 1.72, 6.97], [-7.83, 2.31, 7.94], [-0.0, 3.37, 8.82], [-7.83, 0.97, 9.43], [-9.39, 0.01, 10.32], [-7.83, 3.75, 11.22], [-0.0, 1.41, 11.76], [-7.83, 2.34, 12.66], [0.0, 3.26, 13.59], [-7.83, 0.92, 14.08], [0.0, 0.0, 15.01], [-7.83, 3.76, 15.93], [0.0, 1.42, 16.42], [-7.83, 2.34, 17.35], [0.0, 3.26, 18.27], [-7.83, 0.92, 18.76], [0.0, 0.0, 19.69], [-7.83, 3.74, 20.59], [-9.38, 1.39, 21.15], [-7.83, 2.35, 22.04], [0.0, 3.34, 22.9], [-7.82, 1.09, 23.61], [-0.02, 9.34, 24.35], [-7.78, 4.03, 25.29], [-0.0, 6.41, 6.97], [-7.83, 6.99, 7.94], [-0.0, 8.05, 8.82], [-7.83, 5.66, 9.43], [-9.39, 4.69, 10.32], [-7.83, 8.43, 11.22], [-0.0, 6.09, 11.76], [-7.83, 7.02, 12.66], [0.0, 7.95, 13.59], [-7.83, 5.61, 14.08], [0.0, 4.68, 15.01], [-7.83, 8.44, 15.93], [0.0, 6.1, 16.42], [-7.83, 7.02, 17.35], [0.0, 7.95, 18.27], [-7.83, 5.61, 18.76], [0.0, 4.68, 19.69], [-7.83, 8.42, 20.58], [-0.0, 6.08, 21.13], [-7.83, 7.04, 22.02], [-0.01, 8.04, 22.85], [-7.82, 5.77, 23.55], [-9.37, 4.67, 24.38], [-7.88, 8.57, 25.24], [-4.88, 5.39, 48.84], [-7.57, 6.07, 49.02], [-7.68, 6.25, 46.17], [-4.77, 5.15, 46.05], [-4.81, 5.23, 43.03], [-7.63, 6.17, 43.03], [-7.63, 6.17, 40.06], [-4.81, 5.23, 40.06], [-4.81, 5.23, 37.08], [-7.63, 6.17, 37.08], [-7.63, 6.17, 34.1], [-4.81, 5.23, 34.1], [-4.86, 5.36, 30.95], [-7.62, 6.14, 31.07], [-7.7, 6.35, 28.28], [-4.8, 5.23, 28.09], [-1.12, 7.26, 48.84], [-3.81, 7.94, 49.02], [-3.92, 8.12, 46.17], [-1.01, 7.03, 46.05], [-1.05, 7.11, 43.03], [-3.87, 8.04, 43.03], [-3.87, 8.04, 40.06], [-1.05, 7.11, 40.06], [-1.05, 7.11, 37.08], [-3.87, 8.04, 37.08], [-3.87, 8.04, 34.1], [-1.05, 7.11, 34.1], [-1.11, 7.19, 30.93], [-3.85, 8.02, 31.07], [-3.96, 8.22, 28.27], [-1.04, 7.05, 28.08], [-3.0, 1.64, 48.84], [-5.69, 2.32, 49.02], [-5.8, 2.5, 46.17], [-2.89, 1.41, 46.05], [-2.93, 1.49, 43.03], [-5.75, 2.42, 43.03], [-5.75, 2.42, 40.06], [-2.93, 1.49, 40.06], [-2.93, 1.49, 37.08], [-5.75, 2.42, 37.08], [-5.75, 2.42, 34.1], [-2.93, 1.49, 34.1], [-3.0, 1.6, 30.95], [-5.74, 2.41, 31.05], [-5.82, 2.62, 28.27], [-2.93, 1.46, 28.03], [-8.64, 3.51, 48.84], [-1.94, 4.19, 49.02], [-2.04, 4.38, 46.17], [-8.52, 3.28, 46.05], [-8.57, 3.36, 43.03], [-1.99, 4.3, 43.03], [-1.99, 4.3, 40.06], [-8.57, 3.36, 40.06], [-8.57, 3.36, 37.08], [-1.99, 4.3, 37.08], [-1.99, 4.3, 34.1], [-8.57, 3.36, 34.1], [-8.64, 3.46, 30.97], [-1.99, 4.27, 31.09], [-2.05, 4.44, 28.3], [-8.59, 3.31, 28.16], [-6.76, 9.13, 48.84], [-0.06, 0.45, 49.02], [-0.16, 0.63, 46.17], [-6.65, 8.9, 46.05], [-6.69, 8.98, 43.03], [-0.11, 0.55, 43.03], [-0.11, 0.55, 40.06], [-6.69, 8.98, 40.06], [-6.69, 8.98, 37.08], [-0.11, 0.55, 37.08], [-0.11, 0.55, 34.1], [-6.69, 8.98, 34.1], [-6.74, 9.1, 30.96], [-0.11, 0.51, 31.06], [-0.21, 0.7, 28.28], [-6.68, 8.96, 28.15]], "largest_force_eV_per_A": 0.023}, "notes_on_the_results": {"warnings": ["In r²SCAN's narrower gaps the two crystals' bands overlap, so charge that passes between them may make the offsets too small."]}, "run_times": ["structure search with the learned potential PET-MAD and D3 (224 atoms): 622 s on 16 vCPUs (AMD EPYC).", "r²SCAN+rVV10 potentials and edges of a bulk crystal in our DFT code, 2 runs (2 to 6 atoms): 3 to 5 s each on 16 vCPUs (AMD EPYC).", "HSE06 band edges of a bulk crystal in our DFT code, 2 runs (2 to 6 atoms): 5 to 7 s each on 16 vCPUs (AMD EPYC).", "r²SCAN+rVV10 relaxation of a slab in our DFT code, 3 runs (80 to 224 atoms): 78 to 426 s each on 16 vCPUs (AMD EPYC, Intel Xeon).", "r²SCAN+rVV10 single point of a slab in our DFT code, 3 runs (80 to 224 atoms): 32 to 358 s each on 16 vCPUs (AMD EPYC, Intel Xeon)."]}